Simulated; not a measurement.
{"series": "Pairs of N on a site of O with a defect on a site of Al in θ-Al2O3, at the charge 0", "what_changes": "the partner", "about": "These values are gathered from the members' own records, and the series may have further members that aren't given here. A pair of members is compared in the methods that have both. The methods disagree on it if two put it in opposite orders, each by more than any stated margin, and it's otherwise too close to tell if one is within that margin. Signs are counted likewise. A percentage is null where the mean size is within the margin. Agreement between methods doesn't show that they're right.", "quantities": [{"quantity": "the relaxation volume, in Å³", "methods_and_checks": ["Plane-wave PAW DFT, from supercells' stresses, with each method on its own lattice. Against measurements, and as a share of their mean size, HSE06 missed the volumes of 12 dopants in Si, Ge, GaAs and diamond by 20% on average, the pressure shifts of 16 levels in Si, Ge, GaAs and InP by 19%, and the traceless dipoles of 6 defects in Si and diamond by 26%, with every clear sign right. Most of those levels' shifts are largely the band's own. No other host was checked, and so no oxide or nitride."], "members": [{"member": "Ga on a site of Al", "HSE06": 4.9, "DD-r²SCAN": 4.7, "r²SCAN": 4.7}, {"member": "Hf on a site of Al", "HSE06": 13.1, "DD-r²SCAN": 13.1, "r²SCAN": 12.9}, {"member": "Mg on a site of Al", "HSE06": 8.3, "DD-r²SCAN": 8.1, "r²SCAN": 8.2}, {"member": "Si on a site of Al", "HSE06": -0.5, "DD-r²SCAN": -0.4, "r²SCAN": -0.5}, {"member": "a vacancy of Al", "HSE06": 2.5, "DD-r²SCAN": 2.5, "r²SCAN": 2.2}], "agreement": {"margin": 0.7, "all methods": {"on_each_member's_sign": {"agree": 4, "disagree": 0, "too_close_to_tell": 1}, "on_each_pair's_order": {"agree": 10, "disagree": 0}}, "DD-r²SCAN against HSE06": {"on_each_member's_sign": {"agree": 4, "disagree": 0, "too_close_to_tell": 1}, "on_each_pair's_order": {"agree": 10, "disagree": 0}, "mean_difference": -0.06, "mean_absolute_difference_as_percent_of_the_mean_size": 1.7, "mean_absolute_difference_in_changes_between_members_as_percent_of_their_mean_size": 2.4}, "r²SCAN against HSE06": {"on_each_member's_sign": {"agree": 4, "disagree": 0, "too_close_to_tell": 1}, "on_each_pair's_order": {"agree": 10, "disagree": 0}, "mean_difference": -0.16, "mean_absolute_difference_as_percent_of_the_mean_size": 2.7, "mean_absolute_difference_in_changes_between_members_as_percent_of_their_mean_size": 2.1}}}]}